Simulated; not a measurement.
{"series": "On oxides, a metal atom takes 3 Cl and then 1 N₂H₄", "what_changes": "the surface", "about": "These values are gathered from the members' own records, and the series may have further members that aren't given here. A pair of members is compared in the methods that have both. The methods disagree on it if two put it in opposite orders, each by more than any stated margin, and it's otherwise too close to tell if one is within that margin. Signs are counted likewise. A percentage is null where the mean size is within the margin. Agreement between methods doesn't show that they're right.", "quantities": [{"quantity": "the energy to take up the last ligand, in eV", "methods_and_checks": ["A model of a step in thermal atomic layer etching. Materials and reagents are varied systematically, so this pair needn't be a known or workable etch. Each value is the energy of its equation's right side less the left, so a large positive one is a very unfavourable step. What isn't in square brackets is a gas. Each gas is the one written molecule, though some would condense or form dimers, as those of Al and Ga do strongly. Plane-wave PAW DFT, with no zero-point terms. Learned potentials proposed the structures, r²SCAN+rVV10 converged them, and any other method is a single point on those. RPBE has no dispersion term, so can put a state that dispersion binds, as it does a large adsorbed molecule, far too high. This sort of step hasn't been checked against measurements on surfaces. With two or more ligands on the atom, one search alone can miss a far lower form. "], "members": [{"member": "bare bixbyite In₂O₃(111)", "note": "[In with 3 Cl, 3 H] + N₂H₄ → [In with 3 Cl and 1 N₂H₄, 3 H]. With 3 Cl, 3 of the surface's own O have changed site. That state's energy includes this, on which the methods can differ much. With 3 Cl, a ligand is mainly bonded to a neighbouring In atom. With 3 Cl and 1 N₂H₄, 1 Cl lies under the surface, and no way there was calculated. So that state's energy isn't that of binding on top. With 3 Cl and 1 N₂H₄, 2 of the surface's own O have changed site. That state's energy includes this, on which the methods can differ much. With 3 Cl and 1 N₂H₄, a ligand is mainly bonded to a neighbouring In atom. By a learned potential, the surface with 3 Cl on its In atom and 3 H on its O atoms is metastable by about 1.0 eV.", "r²SCAN+rVV10": -1.16, "HSE06-D3(BJ)": -1.14, "rev-vdW-DF2": -1.13, "ωB97M-V": -1.24}, {"member": "bare bixbyite Y₂O₃(111)", "note": "[Y with 3 Cl, 3 H] + N₂H₄ → [Y with 3 Cl and 1 N₂H₄, 3 H]. With 3 Cl, 3 of the surface's own O have changed site. That state's energy includes this, on which the methods can differ much. With 3 Cl and 1 N₂H₄, 2 of the surface's own O have changed site. That state's energy includes this, on which the methods can differ much. By a learned potential, the surface with 3 Cl and 1 N₂H₄ on its Y atom and 3 H on its O atoms is metastable by about 1.0 eV.", "r²SCAN+rVV10": -0.63, "HSE06-D3(BJ)": -0.59, "rev-vdW-DF2": -0.53, "RPBE": 0.11, "ωB97M-V": -0.66}, {"member": "bare α-Al₂O₃(0001)", "note": "[Al with 3 Cl, 3 H] + N₂H₄ → [Al with 3 Cl and 1 N₂H₄, 3 H]. With 3 Cl, the Al atom has moved 5.6 Å from its site. With 3 Cl and 1 N₂H₄, the Al atom has moved 4.6 Å from its site, and is already partly removed. In r²SCAN+rVV10 the last N₂H₄'s uptake costs energy. Only forms that hold it on this Al atom were counted, so that state may be a forced one, whose energy includes the cost of opening the site, or a lower form was missed. The bonds that tie the atom to the surface fall from 3 to 1. By a learned potential, the surface with 3 Cl and 1 N₂H₄ on its Al atom and 3 H on its O atoms is metastable by about 2.0 eV.", "r²SCAN+rVV10": 0.39, "HSE06-D3(BJ)": 0.47, "rev-vdW-DF2": 0.44, "RPBE": 1.16, "ωB97M-V": 0.45}, {"member": "bare β-Ga₂O₃(010)", "note": "[Ga with 3 Cl, 3 H] + N₂H₄ → [Ga with 3 Cl and 1 N₂H₄, 3 H]. With 3 Cl, 1 of the surface's own O has changed site. That state's energy includes this, on which the methods can differ much. With 3 Cl, the Ga atom has moved 3.7 Å from its site, and is already partly removed. With 3 Cl and 1 N₂H₄, 1 of the surface's own O has changed site. That state's energy includes this, on which the methods can differ much. With 3 Cl and 1 N₂H₄, the Ga atom has moved 4.1 Å from its site, and is already partly removed. By a learned potential, the surface with 3 Cl and 1 N₂H₄ on its Ga atom and 3 H on its O atoms is metastable by about 0.5 eV. The whole face can rebuild to a lower form.", "r²SCAN+rVV10": -1.68, "HSE06-D3(BJ)": -1.57, "rev-vdW-DF2": -1.52, "RPBE": -0.73, "ωB97M-V": -1.57}]}, {"quantity": "the energy for the atom to leave with its ligands, in eV", "methods_and_checks": ["A model of a step in thermal atomic layer etching. Materials and reagents are varied systematically, so this pair needn't be a known or workable etch. Each value is the energy of its equation's right side less the left, so a large positive one is a very unfavourable step. What isn't in square brackets is a gas. Each gas is the one written molecule, though some would condense or form dimers, as those of Al and Ga do strongly. Plane-wave PAW DFT, with no zero-point terms. Learned potentials proposed the structures, r²SCAN+rVV10 converged them, and any other method is a single point on those. RPBE has no dispersion term, so can put a state that dispersion binds, as it does a large adsorbed molecule, far too high. This sort of step hasn't been checked against measurements on surfaces. With two or more ligands on the atom, one search alone can miss a far lower form. "], "members": [{"member": "bare bixbyite In₂O₃(111)", "note": "[In with 3 Cl and 1 N₂H₄, 3 H] → [vacancy, 3 H] + InCl₃(N₂H₄). With 3 Cl and 1 N₂H₄, 1 Cl lies under the surface, and no way there was calculated. So that state's energy isn't that of binding on top. With 3 Cl and 1 N₂H₄, 2 of the surface's own O have changed site. That state's energy includes this, on which the methods can differ much. With 3 Cl and 1 N₂H₄, a ligand is mainly bonded to a neighbouring In atom. By a learned potential, the surface with 3 Cl and 1 N₂H₄ on its In atom and 3 H on its O atoms is metastable by about 0.4 eV.", "r²SCAN+rVV10": 3.69, "HSE06-D3(BJ)": 3.58, "rev-vdW-DF2": 2.94, "ωB97M-V": 3.85}, {"member": "bare bixbyite Y₂O₃(111)", "note": "[Y with 3 Cl and 1 N₂H₄, 3 H] → [vacancy, 3 H] + YCl₃(N₂H₄). With 3 Cl and 1 N₂H₄, 2 of the surface's own O have changed site. That state's energy includes this, on which the methods can differ much. By a learned potential, the surface with 3 Cl and 1 N₂H₄ on its Y atom and 3 H on its O atoms is metastable by about 1.0 eV.", "r²SCAN+rVV10": 6.9, "HSE06-D3(BJ)": 7.02, "rev-vdW-DF2": 6.13, "RPBE": 3.61, "ωB97M-V": 7.22}, {"member": "bare α-Al₂O₃(0001)", "note": "[Al with 3 Cl and 1 N₂H₄, 3 H] → [vacancy, 3 H] + AlCl₃(N₂H₄). With 3 Cl and 1 N₂H₄, the Al atom has moved 4.6 Å from its site, and is already partly removed. In r²SCAN+rVV10 the last N₂H₄'s uptake costs energy. Only forms that hold it on this Al atom were counted, so that state may be a forced one, whose energy includes the cost of opening the site, or a lower form was missed. The bonds that tie the atom to the surface fall from 3 to 1. By a learned potential, the surface with 3 Cl and 1 N₂H₄ on its Al atom and 3 H on its O atoms is metastable by about 2.0 eV.", "r²SCAN+rVV10": 3.45, "HSE06-D3(BJ)": 3.62, "rev-vdW-DF2": 3.16, "RPBE": 1.58, "ωB97M-V": 3.43}, {"member": "bare β-Ga₂O₃(010)", "note": "[Ga with 3 Cl and 1 N₂H₄, 3 H] → [vacancy, 3 H] + GaCl₃(N₂H₄). With 3 Cl and 1 N₂H₄, 1 of the surface's own O has changed site. That state's energy includes this, on which the methods can differ much. With 3 Cl and 1 N₂H₄, the Ga atom has moved 4.1 Å from its site, and is already partly removed. Around the vacancy, 1 of the surface's own O has changed site. That state's energy includes this, on which the methods can differ much. By a learned potential, the surface with 3 Cl and 1 N₂H₄ on its Ga atom and 3 H on its O atoms is metastable by about 0.5 eV. The whole face can rebuild to a lower form.", "r²SCAN+rVV10": 3.92, "HSE06-D3(BJ)": 3.9, "rev-vdW-DF2": 3.3, "RPBE": 1.4, "ωB97M-V": 3.79}]}, {"quantity": "the energy of the whole removal from this site, in eV", "methods_and_checks": ["A model of a step in thermal atomic layer etching. Materials and reagents are varied systematically, so this pair needn't be a known or workable etch. Each value is the energy of its equation's right side less the left, so a large positive one is a very unfavourable step. What isn't in square brackets is a gas. Each gas is the one written molecule, though some would condense or form dimers, as those of Al and Ga do strongly. Plane-wave PAW DFT, with no zero-point terms. Learned potentials proposed the structures, r²SCAN+rVV10 converged them, and any other method is a single point on those. RPBE has no dispersion term, so can put a state that dispersion binds, as it does a large adsorbed molecule, far too high. This sort of step hasn't been checked against measurements on surfaces. With two or more ligands on the atom, one search alone can miss a far lower form. "], "members": [{"member": "bare bixbyite In₂O₃(111)", "note": "[surface] + 3 HCl + N₂H₄ → [vacancy, 3 H] + InCl₃(N₂H₄).", "r²SCAN+rVV10": -2.71, "HSE06-D3(BJ)": -2.75, "rev-vdW-DF2": -2.5, "RPBE": -2.46, "ωB97M-V": -2.67}, {"member": "bare bixbyite Y₂O₃(111)", "note": "[surface] + 3 HCl + N₂H₄ → [vacancy, 3 H] + YCl₃(N₂H₄).", "r²SCAN+rVV10": -1.76, "HSE06-D3(BJ)": -1.7, "rev-vdW-DF2": -1.56, "RPBE": -1.86, "ωB97M-V": -1.6}, {"member": "bare α-Al₂O₃(0001)", "note": "[surface] + 3 HCl + N₂H₄ → [vacancy, 3 H] + AlCl₃(N₂H₄).", "r²SCAN+rVV10": -3.2, "HSE06-D3(BJ)": -2.95, "rev-vdW-DF2": -2.85, "RPBE": -2.59, "ωB97M-V": -2.98}, {"member": "bare β-Ga₂O₃(010)", "note": "[surface] + 3 HCl + N₂H₄ → [vacancy, 3 H] + GaCl₃(N₂H₄). Around the vacancy, 1 of the surface's own O has changed site. That state's energy includes this, on which the methods can differ much. The whole face can rebuild to a lower form.", "r²SCAN+rVV10": -5.5, "HSE06-D3(BJ)": -5.46, "rev-vdW-DF2": -5.1, "RPBE": -4.99, "ωB97M-V": -5.37}], "agreement": {"margin": 0.03, "all methods but RPBE": {"on_each_member's_sign": {"agree": 4, "disagree": 0}, "on_each_pair's_order": {"agree": 6, "disagree": 0}}, "all methods": {"on_each_member's_sign": {"agree": 4, "disagree": 0}, "on_each_pair's_order": {"agree": 6, "disagree": 0}}, "HSE06-D3(BJ) against r²SCAN+rVV10": {"on_each_member's_sign": {"agree": 4, "disagree": 0}, "on_each_pair's_order": {"agree": 6, "disagree": 0}, "mean_difference": 0.0775, "mean_absolute_difference_as_percent_of_the_mean_size": 3.0, "mean_absolute_difference_in_changes_between_members_as_percent_of_their_mean_size": 7.6}, "rev-vdW-DF2 against r²SCAN+rVV10": {"on_each_member's_sign": {"agree": 4, "disagree": 0}, "on_each_pair's_order": {"agree": 6, "disagree": 0}, "mean_difference": 0.29, "mean_absolute_difference_as_percent_of_the_mean_size": 8.8, "mean_absolute_difference_in_changes_between_members_as_percent_of_their_mean_size": 6.3}, "ωB97M-V against r²SCAN+rVV10": {"on_each_member's_sign": {"agree": 4, "disagree": 0}, "on_each_pair's_order": {"agree": 6, "disagree": 0}, "mean_difference": 0.138, "mean_absolute_difference_as_percent_of_the_mean_size": 4.2, "mean_absolute_difference_in_changes_between_members_as_percent_of_their_mean_size": 4.9}, "RPBE against r²SCAN+rVV10": {"on_each_member's_sign": {"agree": 4, "disagree": 0}, "on_each_pair's_order": {"agree": 6, "disagree": 0}, "mean_difference": 0.318, "mean_absolute_difference_as_percent_of_the_mean_size": 11.2, "mean_absolute_difference_in_changes_between_members_as_percent_of_their_mean_size": 20.4}}}, {"quantity": "the energy of the whole removal from the bulk crystal, in eV", "methods_and_checks": ["A model of a step in thermal atomic layer etching. Materials and reagents are varied systematically, so this pair needn't be a known or workable etch. Each value is the energy of its equation's right side less the left, so a large positive one is a very unfavourable step. What isn't in square brackets is a gas. Each gas is the one written molecule, though some would condense or form dimers, as those of Al and Ga do strongly. Plane-wave PAW DFT, with no zero-point terms. Learned potentials proposed the structures, r²SCAN+rVV10 converged them, and any other method is a single point on those. RPBE has no dispersion term, so can put a state that dispersion binds, as it does a large adsorbed molecule, far too high. This sort of step hasn't been checked against measurements on surfaces. With two or more ligands on the atom, one search alone can miss a far lower form. "], "members": [{"member": "bare bixbyite In₂O₃(111)", "note": "[In's share of the crystal] + 3 HCl + N₂H₄ → InCl₃(N₂H₄) + 1.5 H₂O. It doesn't depend on the face.", "r²SCAN+rVV10": -1.48, "HSE06-D3(BJ)": -1.61, "rev-vdW-DF2": -1.58, "RPBE": -2.15, "ωB97M-V": -1.49}, {"member": "bare bixbyite Y₂O₃(111)", "note": "[Y's share of the crystal] + 3 HCl + N₂H₄ → YCl₃(N₂H₄) + 1.5 H₂O. It doesn't depend on the face.", "r²SCAN+rVV10": -0.35, "HSE06-D3(BJ)": -0.3, "rev-vdW-DF2": -0.31, "RPBE": -0.98, "ωB97M-V": -0.22}, {"member": "bare α-Al₂O₃(0001)", "note": "[Al's share of the crystal] + 3 HCl + N₂H₄ → AlCl₃(N₂H₄) + 1.5 H₂O. It doesn't depend on the face.", "r²SCAN+rVV10": -0.27, "HSE06-D3(BJ)": -0.19, "rev-vdW-DF2": -0.29, "RPBE": -0.88, "ωB97M-V": -0.14}, {"member": "bare β-Ga₂O₃(010)", "note": "[Ga's share of the crystal] + 3 HCl + N₂H₄ → GaCl₃(N₂H₄) + 1.5 H₂O. It doesn't depend on the face.", "r²SCAN+rVV10": -1.52, "HSE06-D3(BJ)": -1.58, "rev-vdW-DF2": -1.57, "RPBE": -2.07, "ωB97M-V": -1.43}], "agreement": {"margin": 0.03, "all methods but RPBE": {"on_each_member's_sign": {"agree": 4, "disagree": 0}, "on_each_pair's_order": {"agree": 4, "disagree": 1, "too_close_to_tell": 1}}, "all methods": {"on_each_member's_sign": {"agree": 4, "disagree": 0}, "on_each_pair's_order": {"agree": 4, "disagree": 1, "too_close_to_tell": 1}}, "HSE06-D3(BJ) against r²SCAN+rVV10": {"on_each_member's_sign": {"agree": 4, "disagree": 0}, "on_each_pair's_order": {"agree": 5, "disagree": 0, "too_close_to_tell": 1}, "mean_difference": -0.015, "mean_absolute_difference_as_percent_of_the_mean_size": 8.8, "mean_absolute_difference_in_changes_between_members_as_percent_of_their_mean_size": 15.2}, "rev-vdW-DF2 against r²SCAN+rVV10": {"on_each_member's_sign": {"agree": 4, "disagree": 0}, "on_each_pair's_order": {"agree": 4, "disagree": 0, "too_close_to_tell": 2}, "mean_difference": -0.0325, "mean_absolute_difference_as_percent_of_the_mean_size": 5.8, "mean_absolute_difference_in_changes_between_members_as_percent_of_their_mean_size": 9.2}, "ωB97M-V against r²SCAN+rVV10": {"on_each_member's_sign": {"agree": 4, "disagree": 0}, "on_each_pair's_order": {"agree": 5, "disagree": 1}, "mean_difference": 0.085, "mean_absolute_difference_as_percent_of_the_mean_size": 9.9, "mean_absolute_difference_in_changes_between_members_as_percent_of_their_mean_size": 9.4}, "RPBE against r²SCAN+rVV10": {"on_each_member's_sign": {"agree": 4, "disagree": 0}, "on_each_pair's_order": {"agree": 5, "disagree": 1}, "mean_difference": -0.615, "mean_absolute_difference_as_percent_of_the_mean_size": 68.0, "mean_absolute_difference_in_changes_between_members_as_percent_of_their_mean_size": 7.8}}}]}